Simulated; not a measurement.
{"formula": "CuAl3Se5", "space_group": "P1", "property": "phonon spectrum", "method": {"name": "harmonic phonons by finite displacements in r²SCAN", "program": "The DFT code for the forces and phonopy 4.13 for the dynamical matrices, with our own scripts for the force constants, their interpolation and the sums", "known_error": "In our tests of r²SCAN on insulators without moments, the highest optical frequency at Γ, without any longitudinal shift, was typically 1.3% from the measured one (91 crystals) and the entropy at 298 K 1.2% (62), with nine in ten within about 6 and 4%, but one soft polar mode was 30% too low. Those tests had phonopy's usual interpolation, and not this one, which hasn't been tested against measurement. It's least sure for the softest sound waves, which it can make too stiff or too soft, and so for the displacements, above all in layers, chains or molecules."}, "notes": ["The force constants are from frozen waves at 8 distinct wavevectors, on a superlattice that is at least 11 Å across.", "The LO–TO splitting is from Born charges and ε∞ found by perturbation theory with r²SCAN.", "The optical frequencies at Γ are without the shift of the longitudinal modes.", "The sums over the modes are given whether or not the crystal survives to each temperature, and leave out anharmonicity and thermal expansion.", "An instability between the calculated wavevectors could be missed, as could a weak one to a uniform strain.", "The Debye temperature is that of a Debye spectrum with the same mean frequency, and can lie far from the usual one, which rests on the sound waves.", "Wavevectors q are in the reciprocal axes of the conventional cell.", "The remaining notes are on the crystal's structure and ground state.", "r²SCAN puts Cu's and Ag's filled d levels too high, so such a compound's gap is typically 0.6 to 1.1 eV too narrow, and can close."], "structure": {"cell": {"a": 5.534, "b": 6.728, "c": 6.799, "alpha": 79.7, "beta": 65.99, "gamma": 65.78}, "sites": [["Cu", "1a", 0, 0, 0], ["Al", "1a", 0.2342, 0.2025, 0.4084], ["Al", "1a", 0.6225, 0.5901, 0.1995], ["Al", "1a", 0.7956, 0.8021, 0.6193], ["Se", "1a", 0.1613, 0.9018, 0.3084], ["Se", "1a", 0.3631, 0.1087, 0.713], ["Se", "1a", 0.5522, 0.3072, 0.0952], ["Se", "1a", 0.7592, 0.4923, 0.5127], ["Se", "1a", 0.97, 0.6861, 0.9027]], "relaxed_in": "r²SCAN", "starting_structure": "a guess, made by putting other elements into another crystal's structure, and relaxing or resizing it with learned potentials"}, "values": {"has_imaginary_modes": false, "highest_frequency_cm-1": 426, "optical_frequencies_at_gamma_cm-1": [77, 80, 82, 103, 109, 124, 126, 130, 134, 162, 176, 180, 186, 200, 203, 290, 294, 330, 337, 340, 369, 376, 386, 406], "highest_longitudinal_frequency_at_gamma_cm-1": 423, "frequencies_at_zone_boundary_cm-1": {"q = (0, 0, 1/2)": [50, 59, 61, 68, 76, 84, 98, 105, 110, 129, 130, 135, 154, 165, 181, 188, 196, 208, 289, 292, 332, 346, 352, 375, 379, 398, 426], "q = (0, 1/2, 0)": [51, 61, 64, 69, 84, 88, 96, 98, 112, 117, 128, 134, 159, 165, 181, 188, 199, 208, 291, 306, 321, 336, 359, 379, 393, 401, 414], "q = (1/2, 0, 0)": [56, 60, 66, 75, 79, 84, 92, 102, 109, 111, 128, 144, 163, 168, 185, 189, 200, 202, 293, 302, 325, 342, 363, 369, 381, 397, 416], "q = (1/2, 0, 1/2)": [56, 61, 64, 72, 76, 80, 95, 102, 108, 119, 132, 144, 155, 175, 185, 188, 193, 207, 293, 304, 323, 339, 361, 374, 389, 396, 408], "q = (1/2, 1/2, 0)": [58, 60, 61, 66, 79, 89, 92, 100, 104, 120, 124, 156, 162, 166, 182, 190, 193, 206, 293, 305, 324, 346, 352, 372, 387, 394, 414], "q = (1/2, 1/2, 1/2)": [59, 62, 63, 72, 80, 84, 89, 103, 106, 117, 128, 154, 159, 165, 178, 192, 200, 204, 293, 304, 318, 350, 361, 373, 378, 402, 408], "q = (0, 1/2, 1/2)": [61, 65, 67, 83, 85, 93, 100, 102, 107, 110, 114, 144, 158, 166, 174, 183, 196, 206, 285, 299, 321, 356, 360, 375, 386, 408, 419]}, "dispersion_cm-1": {"(ζ, 0, 0)": {"ζ = 0": [0, 0, 0, 77, 80, 82, 103, 109, 124, 126, 130, 135, 162, 176, 180, 187, 200, 203, 290, 303, 333, 339, 354, 369, 378, 393, 417], "ζ = 1/4*": [40, 49, 62, 71, 77, 80, 99, 104, 113, 119, 124, 139, 158, 179, 183, 186, 201, 204, 291, 302, 330, 342, 357, 371, 380, 396, 415], "ζ = 1/2": [56, 60, 66, 75, 79, 84, 92, 102, 109, 111, 128, 144, 163, 168, 185, 189, 200, 202, 293, 302, 325, 342, 363, 369, 381, 397, 416]}, "(0, ζ, 0)": {"ζ = 0": [0, 0, 0, 77, 80, 82, 103, 109, 124, 126, 130, 134, 162, 176, 179, 188, 200, 203, 293, 308, 330, 340, 345, 374, 386, 394, 410], "ζ = 1/4*": [31, 40, 54, 75, 80, 82, 96, 106, 119, 120, 130, 133, 162, 174, 181, 185, 201, 205, 292, 307, 324, 339, 353, 378, 389, 398, 411], "ζ = 1/2": [51, 61, 64, 69, 84, 88, 96, 98, 112, 117, 128, 134, 159, 165, 181, 188, 199, 208, 291, 306, 321, 336, 359, 379, 393, 401, 414]}, "(0, 0, ζ)": {"ζ = 0": [0, 0, 0, 77, 80, 83, 103, 109, 124, 126, 130, 135, 162, 177, 179, 186, 200, 203, 291, 294, 331, 338, 350, 372, 383, 390, 423], "ζ = 1/4*": [30, 38, 53, 72, 77, 79, 100, 106, 116, 129, 131, 133, 161, 169, 181, 188, 198, 205, 290, 293, 332, 342, 350, 374, 380, 395, 424], "ζ = 1/2": [50, 59, 61, 68, 76, 84, 98, 105, 110, 129, 130, 135, 154, 165, 181, 188, 196, 208, 289, 292, 332, 346, 352, 375, 379, 398, 426]}}, "density_of_states": {"bin_width_cm-1": 25, "percent_of_modes": [0, 2, 12, 12, 11, 6, 7, 11, 5, 0, 0, 5, 5, 5, 6, 7, 5, 0]}, "mean_frequency_cm-1": 200, "mean_frequency_by_element_cm-1": {"Cu": 113, "Al": 308, "Se": 152}, "debye_temperature_of_the_mean_frequency_K": 383, "widest_gap_cm-1": 77, "branch_groups": [{"branches": 18, "range_cm-1": [0, 208], "kinetic_energy_percent": {"Se": 74, "Cu": 17}}, {"branches": 2, "range_cm-1": [285, 308], "kinetic_energy_percent": {"Al": 73, "Se": 27}}, {"branches": 7, "range_cm-1": [317, 426], "kinetic_energy_percent": {"Al": 83, "Se": 17}}], "zero_point_energy_meV_per_atom": 37.1, "vibrational_free_energy_meV_per_atom": {"50 K": 37, "100 K": 33, "200 K": 14, "298 K": -14, "600 K": -143, "1000 K": -373}, "vibrational_entropy_J_per_K_mol_atoms": {"50 K": 4.0, "100 K": 11.3, "200 K": 23.5, "298 K": 32.1, "600 K": 48.6, "1000 K": 61.2}, "isochoric_heat_capacity_J_per_K_mol_atoms": {"50 K": 7.3, "100 K": 14.1, "200 K": 20.4, "298 K": 22.6, "600 K": 24.3, "1000 K": 24.7}, "isochoric_specific_heat_at_298_K_J_per_g_K": 0.378, "mean_on_site_force_constant_N_per_m": {"Cu": 59, "Al": 169, "Se": 142}, "rms_displacement_along_one_axis_at_298_K_Å": {"Cu": 0.134, "Al": 0.099, "Se": 0.099}, "rms_displacement_along_one_axis_at_0_K_Å": {"Cu": 0.055, "Al": 0.053, "Se": 0.043}, "rms_displacement_by_axis_at_298_K_Å": {"Cu": {"a": 0.134, "b": 0.128, "c": 0.141}, "Al": {"a": 0.099, "b": 0.098, "c": 0.1}, "Se": {"a": 0.099, "b": 0.099, "c": 0.097}}}, "ground_state": {"method": "r²SCAN", "program": "dft", "energy_above_hull_meV_per_atom": 2, "magnetic_order": "none"}, "notes_on_the_results": {"notes": ["For the interpolation, each force constant, apart from the dipoles' part, which is summed by Ewald's method, is shared among its pair's periodic images, with weights that fall as the seventh power of their distance, and the shares are then adjusted to meet Born and Huang's conditions of rotational invariance and zero stress. That leaves the modes at the superlattice's own wavevectors as they were calculated.", "The zone's boundary is listed only where a wave doubles the cell. The softest mode there has 66% of its kinetic energy on Se, 21% on Cu and 13% on Al.", "The dispersion's lines are in the reciprocal axes of the conventional cell, and run from Γ up to the wave that doubles the primitive cell. A point with * is interpolated, which is least sure for the lowest branches, and can make a real mode imaginary, or an imaginary one real. At ζ = 0 the longitudinal modes have their shift for that direction."]}, "run_times": {"this_property": ["r²SCAN single point, 244 runs: from 11 s (9 atoms, 192 k-points) to 44 s (18 atoms, 96 k-points) on 16 vCPUs, summing to 86 min.", "r²SCAN DFPT permittivity and Born charges with their ground state (9 atoms, 80 k-points, further k-points of its own for the field's response): 35 s on 16 vCPUs (AMD EPYC).", "phonopy, phonon spectrum and thermal properties from given force constants (9 atoms): 3 s on 4 vCPUs (AMD EPYC).", "phonopy, phonon spectrum and thermal properties from given force constants (9 atoms): 21 s on 1 vCPU (Intel Xeon).", "phonopy, phonon density of states from given force constants (9 atoms): 8 s on 1 vCPU (Intel Xeon).", "phonopy, phonon dispersion from given force constants (9 atoms): 1 s on 1 vCPU (Intel Xeon).", "Together these used 23 vCPU-hours."]}}